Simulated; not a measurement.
{"subject": "Diffusion of O along the Σ9 (114)[1-10] symmetric tilt boundary of Au (fcc)", "series": ["Solutes and the host's own atoms diffusing along the Σ9 (114)[1-10] symmetric tilt boundary of Au (fcc), in which the moving element changes", "Diffusion of O along grain boundaries of Au (fcc), in which the boundary changes", "Diffusion of O along the Σ9 (114)[1-10] symmetric tilt boundary of metals, in which the host changes"], "method": "Plane-wave PAW r²SCAN, at a cutoff of 540 eV, with no spin–orbit coupling, zero-point energy, tunnelling or entropy. The periodic cell has 150 sites and one defect, 8.7 Å from its images. Its size is fixed, as are the atoms at its second boundary, 12.3 Å away. The perfect crystal's cell has 108 sites, and meshes that are about as dense. A learned potential proposed the defect's forms and the hops between them, some of several atoms at once, within about 4.5 Å of the boundary. An optimiser of ours then relaxed on r²SCAN's forces the forms that might be lowest, and the forms and saddles of the lowest routes, aiming at 0.03 eV/Å, on 3 k-points and with a Gaussian smearing of 0.25 eV. Those runs had no spin. Hops in which atoms pass from site to site in a ring round the cell were left out. Each relaxed hop was traced from end to end, in steps that move no atom by more than about 1 Å, so a short one may have no points but its ends and its top. No frequencies were calculated. Each energy is a single point on 23 k-points, with a search for lower electronic states, extrapolated from a smearing of 0.15 eV. There the program solves a few k-points and interpolates to the rest, and the search's trials take a coarser mesh. The other methods are such single points on r²SCAN's deciding structures, on 23 k-points, scaled to their own volume of Au: PBEsol (510 eV, lengths × 0.9893) and RPBE (510 eV, lengths × 1.0183). Lengths, charges and moments are r²SCAN's. A route is a chain of hops that carries O on without end, at least partly along the named direction, and its migration barrier is its highest point over that defect's lowest form. Each activation energy counts from the lowest state in its own cell, so where the boundary binds the mover it can have a higher one than the crystal and still carry more. An activation energy adds the cost of forming that defect from the lowest state of O in the same cell, with the host's atoms taken from or given to the perfect crystal. O was made to travel only as an interstitial.", "known_errors": "In random cases without a gap, a second search, twice as hard and on another potential, changed the easiest direction's value by 0.03 eV on average (2% of the mean value), and by over 0.1 eV in 4 of 32, and the other direction's by 0.02 eV on average (1% of the mean value), and by over 0.1 eV in 3 of 32. In tests, mostly of metals' grain boundaries, a new search in a cell of about twice the area changed the easiest direction's value by 0.15 eV on average (8% of the mean value), and by over 0.1 eV in 7 of 12, and the other direction's by 0.13 eV on average (6% of the mean value), and by over 0.1 eV in 3 of 11. One ordered boundary or interface at 0 K isn't a real one, which is more disordered and has many routes.", "lab_check": "This sort missed its lab check, of activation energies in metals. Differences between guests in one metal were off by 0.41 eV, or 148% of their measured size. Differences between metals' self-diffusion were off by 0.50 eV, or 54% of their measured size. Most guests' measurements are of the triple product, which includes segregation, and were compared with the route's top over the guest in the perfect crystal. The median of three of our higher-energy boundaries stood for a polycrystal. Each was taken in its easiest direction, though a real polycrystal needs the harder ones too.", "clean_boundary": {"method": "r²SCAN", "crystal": "fcc", "sigma": 9, "disorientation_deg": 38.94, "energy_J_m2": 0.273, "excess_volume_A": 0.15, "work_of_separation_J_m2": 1.76, "roomiest_hole_radius_A": 2.2, "roomiest_hole_radius_in_the_bulk_A": 2.06, "repeat_in_coincidence_cells": 1, "found_by": "A search of 22,311 trials on interatomic potentials, ranked by the learned PET-MAD, varied the grains' slide, the boundary's number of atoms and its repeat, at the crystal's composition. r²SCAN relaxed the lowest candidates, and this is the lowest of those that ended soundly, or the simplest that ties with it."}, "in_the_perfect_crystal": [{"defect": "O on a site", "searched": {"PET-MAD": {"starts": 5, "forms": 1}, "r²SCAN": {"forms": 1}}, "forms": [{"form": "A", "O": {"neighbours_A": {"Au": [2.16, 2.16, 2.17]}, "next_atom_beyond_those_A": 3.16, "Voronoi_volume_A3": 16.8, "from_the_nearest_Au_site_A": 1.29, "Bader_charge_e": -0.84}, "over_the_lowest_form_eV": {"r²SCAN": 0.0}}], "lowest_form_over_the_lowest_state_of_O_here_eV": {"r²SCAN": 0.04, "PBEsol": 0.0, "RPBE": 0.0}}, {"defect": "O as an interstitial", "searched": {"PET-MAD": {"starts": 23, "forms": 2, "paths": 8}, "r²SCAN": {"forms": 2, "paths": 6}}, "forms": [{"form": "A", "O": {"neighbours_A": {"Au": [2.14, 2.14, 2.14, 2.15]}, "next_atom_beyond_those_A": 3.41, "Voronoi_volume_A3": 13.9, "Bader_charge_e": -0.89}, "over_the_lowest_form_eV": {"r²SCAN": 0.0}}, {"form": "B", "O": {"neighbours_A": {"Au": [2.3, 2.3, 2.3, 2.31, 2.31, 2.31]}, "next_atom_beyond_those_A": 3.54, "Voronoi_volume_A3": 12.2, "Bader_charge_e": -0.92}, "over_the_lowest_form_eV": {"r²SCAN": 0.53}}], "lowest_form_over_the_lowest_state_of_O_here_eV": {"r²SCAN": 0.0, "PBEsol": 0.03, "RPBE": 0.05}, "main_hops": [{"hop": 1, "between_forms": ["A", "B"], "atoms_that_move_A": [["O", 1.79]], "O_at_the_top": {"neighbours_A": {"Au": [2.15, 2.16, 2.17]}, "next_atom_beyond_those_A": 2.54, "Voronoi_volume_A3": 12.6, "Bader_charge_e": -0.9}, "top_over_its_two_ends_eV": {"r²SCAN": [0.57, 0.04]}, "top_over_the_lowest_form_eV": {"r²SCAN": 0.57}}], "lowest_route_in_any_direction": {"hops_in_a_repeat": 2, "repeat_A": 2.91, "highest_hop": 1, "migration_barrier_eV": {"r²SCAN": 0.57, "PBEsol": 0.6, "RPBE": 0.51}}}], "at_the_boundary": [{"defect": "O on a site", "searched": {"PET-MAD": {"starts": 25, "forms": 10}, "r²SCAN": {"forms": 5}}, "forms": [{"form": "A", "O": {"height_A": 3.33, "neighbours_A": {"Au": [2.13, 2.14, 2.17]}, "next_atom_beyond_those_A": 3.04, "Voronoi_volume_A3": 17.0, "from_the_nearest_Au_site_A": 1.43, "Bader_charge_e": -0.85}, "over_the_lowest_form_eV": {"r²SCAN": 0.0}}], "lowest_form_over_the_lowest_state_of_O_here_eV": {"r²SCAN": 0.28, "PBEsol": 0.3, "RPBE": 0.14}}, {"defect": "O as an interstitial", "searched": {"PET-MAD": {"starts": 82, "forms": 38, "paths": 559}, "r²SCAN": {"forms": 12, "paths": 11, "further_tops_looked_at": 16}}, "forms": [{"form": "A", "O": {"height_A": 3.33, "neighbours_A": {"Au": [2.16, 2.18, 2.18, 2.19]}, "next_atom_beyond_those_A": 3.41, "Voronoi_volume_A3": 14.5, "Bader_charge_e": -0.88}, "over_the_lowest_form_eV": {"r²SCAN": 0.0}}, {"form": "B", "O": {"height_A": 1.12, "neighbours_A": {"Au": [2.19, 2.2, 2.33, 2.48, 2.51, 2.71]}, "next_atom_beyond_those_A": 3.31, "Voronoi_volume_A3": 13.7, "Bader_charge_e": -0.88}, "over_the_lowest_form_eV": {"r²SCAN": 0.11}}, {"form": "C", "O": {"height_A": 0.81, "neighbours_A": {"Au": [2.16, 2.21, 2.29, 2.3, 2.49]}, "next_atom_beyond_those_A": 3.44, "Voronoi_volume_A3": 14.4, "Bader_charge_e": -0.88}, "over_the_lowest_form_eV": {"r²SCAN": 0.13}}, {"form": "D", "O": {"height_A": 0.73, "neighbours_A": {"Au": [2.17, 2.17, 2.25, 2.26]}, "next_atom_beyond_those_A": 2.73, "Voronoi_volume_A3": 14.4, "Bader_charge_e": -0.87}, "over_the_lowest_form_eV": {"r²SCAN": 0.25}}, {"form": "E", "O": {"height_A": 0.44, "neighbours_A": {"Au": [2.14, 2.15, 2.15, 2.18]}, "next_atom_beyond_those_A": 3.26, "Voronoi_volume_A3": 14.4, "Bader_charge_e": -0.88}, "host_atoms_well_off_their_sites": 3, "over_the_lowest_form_eV": {"r²SCAN": 0.26}}, {"form": "F", "O": {"height_A": 1.93, "neighbours_A": {"Au": [2.19, 2.26, 2.27, 2.3, 2.3]}, "next_atom_beyond_those_A": 3.27, "Voronoi_volume_A3": 13.7, "Bader_charge_e": -0.88}, "host_atoms_well_off_their_sites": 1, "over_the_lowest_form_eV": {"r²SCAN": 0.41}}, {"form": "G", "O": {"height_A": 1.42, "neighbours_A": {"Au": [2.17, 2.25, 2.25, 2.27, 2.28]}, "next_atom_beyond_those_A": 3.11, "Voronoi_volume_A3": 12.9, "Bader_charge_e": -0.9}, "over_the_lowest_form_eV": {"r²SCAN": 0.65}}, {"form": "H", "O": {"height_A": 2.04, "neighbours_A": {"Au": [2.13, 2.18, 2.19]}, "next_atom_beyond_those_A": 2.55, "Voronoi_volume_A3": 13.1, "Bader_charge_e": -0.87}, "over_the_lowest_form_eV": {"r²SCAN": 0.65}}], "lowest_form_over_the_lowest_state_of_O_here_eV": {"r²SCAN": 0.0, "PBEsol": 0.0, "RPBE": 0.0}, "main_hops": [{"hop": 1, "between_forms": ["C", "B"], "atoms_that_move_A": [["O", 1.63]], "O_at_the_top": {"height_A": 0.89, "neighbours_A": {"Au": [2.15, 2.15, 2.24]}, "next_atom_beyond_those_A": 2.72, "Voronoi_volume_A3": 14.3, "Bader_charge_e": -0.87}, "top_over_its_two_ends_eV": {"r²SCAN": [0.13, 0.15]}, "top_over_the_lowest_form_eV": {"r²SCAN": 0.26}}, {"hop": 2, "between_forms": ["F", "E"], "atoms_that_move_A": [["O", 1.53], ["Au", 0.96], ["Au", 0.95], ["Au", 0.87], ["Au", 0.87], ["Au", 0.83]], "O_at_the_top": {"height_A": 1.05, "neighbours_A": {"Au": [2.11, 2.12, 2.15]}, "next_atom_beyond_those_A": 2.63, "Voronoi_volume_A3": 13.8, "Bader_charge_e": -0.87}, "top_over_its_two_ends_eV": {"r²SCAN": [0.26, 0.41]}, "top_over_the_lowest_form_eV": {"r²SCAN": 0.67}}, {"hop": 3, "between_forms": ["H", "F"], "atoms_that_move_A": [["O", 1.48]], "O_at_the_top": {"height_A": 2.05, "neighbours_A": {"Au": [2.22, 2.26, 2.28, 2.34, 2.57, 2.66, 2.77]}, "next_atom_beyond_those_A": 3.1, "Voronoi_volume_A3": 12.5, "Bader_charge_e": -0.89}, "top_over_its_two_ends_eV": {"r²SCAN": [0.04, 0.29]}, "top_over_the_lowest_form_eV": {"r²SCAN": 0.7}}, {"hop": 4, "between_forms": ["G", "D"], "atoms_that_move_A": [["O", 2.59]], "O_at_the_top": {"height_A": 1.43, "neighbours_A": {"Au": [2.11, 2.11, 2.17]}, "next_atom_beyond_those_A": 2.6, "Voronoi_volume_A3": 14.1, "Bader_charge_e": -0.87}, "top_over_its_two_ends_eV": {"r²SCAN": [0.08, 0.48]}, "top_over_the_lowest_form_eV": {"r²SCAN": 0.73}}, {"hop": 5, "between_forms": ["H", "G"], "atoms_that_move_A": [["O", 1.16]], "O_at_the_top": {"height_A": 1.77, "neighbours_A": {"Au": [2.2, 2.24, 2.33, 2.41, 2.51, 2.53, 2.79]}, "next_atom_beyond_those_A": 3.17, "Voronoi_volume_A3": 12.5, "Bader_charge_e": -0.89}, "top_over_its_two_ends_eV": {"r²SCAN": [0.08, 0.09]}, "top_over_the_lowest_form_eV": {"r²SCAN": 0.74}}], "lowest_route_along_[1-10]": {"hops_in_a_repeat": 3, "repeat_A": {"[1-10]": 2.92, "[22-1]": 0.0}, "highest_hop": 1, "migration_barrier_eV": {"r²SCAN": 0.26, "PBEsol": 0.24, "RPBE": 0.24}}, "lowest_route_along_[22-1]": {"hops_in_a_repeat": 14, "repeat_A": {"[1-10]": 8.75, "[22-1]": 12.37}, "highest_hop": 5, "migration_barrier_eV": {"r²SCAN": 0.74, "PBEsol": 0.78, "RPBE": 0.69}}}], "result": {"in the perfect crystal": {"carried_in_r²SCAN_by": "O as an interstitial", "activation_energy_eV": {"r²SCAN": 0.57, "PBEsol": 0.62, "RPBE": 0.56}}, "along [1-10]": {"carried_in_r²SCAN_by": "O as an interstitial", "activation_energy_eV": {"r²SCAN": 0.26, "PBEsol": 0.24, "RPBE": 0.24}}, "along [22-1]": {"carried_in_r²SCAN_by": "O as an interstitial", "activation_energy_eV": {"r²SCAN": 0.74, "PBEsol": 0.78, "RPBE": 0.69}}, "segregation_energy_eV_negative_if_bound": {"r²SCAN": -0.47, "PBEsol": -0.56, "RPBE": -0.37}, "easiest_top_over_the_lowest_state_in_the_perfect_crystal_eV": {"r²SCAN": -0.2, "PBEsol": -0.32, "RPBE": -0.13}, "easiest_direction_less_the_perfect_crystal_eV": {"r²SCAN": -0.3, "PBEsol": -0.39, "RPBE": -0.32}, "agreement": "The methods agree on the sign. In r²SCAN, PBEsol and RPBE the activation energy is lower along the boundary. They span 0.09 eV, or 23% of the largest.", "with_the_segregation_energy_counted": {"about": "That difference plus the segregation energy is the change in the activation energy of the flux of O, while it's dilute and in equilibrium with the perfect crystal. A strongly bound one soon fills its sites, and then gains less.", "easiest_direction_less_the_perfect_crystal_eV": {"r²SCAN": -0.77, "PBEsol": -0.95, "RPBE": -0.69}, "agreement": "The methods agree on the sign. In r²SCAN, PBEsol and RPBE that flux has a lower activation energy along the boundary. They span 0.26 eV, or 27% of the largest."}, "log10_rates": {"about": "The common logarithm of (kT/h) exp(−E/kT), per second, with that activation energy as E. The prefactor is assumed, and entropies and correlation are left out, so it may be off by a few powers of ten.", "at_100_C": {"easiest direction": {"r²SCAN": 9.4, "PBEsol": 9.6, "RPBE": 9.6, "spread": 0.2}, "perfect crystal": {"r²SCAN": 5.2, "PBEsol": 4.5, "RPBE": 5.3, "spread": 0.8}}, "at_400_C": {"easiest direction": {"r²SCAN": 11.2, "PBEsol": 11.4, "RPBE": 11.4, "spread": 0.2}, "perfect crystal": {"r²SCAN": 8.9, "PBEsol": 8.5, "RPBE": 9.0, "spread": 0.5}}}}, "structures": {"of": "O as an interstitial, at the boundary, relaxed in r²SCAN", "cell_A": [[8.7493, 0.0, 0.0], [0.0, 12.3734, 0.0], [0.0, 0.0, 24.6024]], "boundary_at_z_A": 12.3, "symbols": "Au Au Au Au Au Au Au Au Au Au Au Au Au Au Au Au Au Au Au Au Au Au Au Au Au Au Au Au Au Au Au Au Au Au Au Au Au Au Au Au Au Au Au Au Au Au Au Au Au Au Au Au Au Au Au Au Au Au Au Au Au Au Au Au Au Au Au Au Au Au Au Au Au Au Au Au Au Au Au Au Au Au Au Au Au Au Au Au Au Au Au Au Au Au Au Au Au Au Au Au Au Au Au Au Au Au Au Au Au Au Au Au Au Au Au Au Au Au Au Au Au Au Au Au Au Au Au Au Au Au Au Au Au Au Au Au Au Au Au Au Au Au Au Au Au Au Au Au Au Au O", "lowest_form_A": [[2.19, 4.42, 0.0], [0.73, 6.77, 0.64], [0.73, 2.06, 1.28], [2.19, 9.0, 1.76], [0.73, 2.81, 22.84], [2.19, 8.25, 23.32], [2.19, 0.58, 23.96], [0.73, 10.61, 24.6], [5.1, 4.42, 0.0], [3.65, 6.77, 0.64], [3.65, 2.06, 1.28], [5.1, 9.0, 1.76], [3.65, 2.81, 22.84], [5.1, 8.25, 23.32], [5.1, 0.58, 23.96], [3.65, 10.61, 24.6], [8.02, 4.42, 0.0], [6.56, 6.77, 0.64], [6.56, 2.06, 1.28], [8.02, 9.0, 1.76], [6.56, 2.81, 22.84], [8.02, 8.25, 23.32], [8.02, 0.58, 23.96], [6.56, 10.61, 24.6], [2.18, 12.05, 2.28], [0.74, 4.63, 2.48], [0.74, 7.28, 3.49], [2.19, 2.45, 3.71], [0.71, 10.08, 3.99], [0.71, 0.36, 4.9], [2.22, 5.21, 4.86], [2.21, 7.93, 5.85], [0.72, 3.09, 6.14], [2.18, 10.68, 6.38], [2.18, 1.04, 7.39], [0.71, 5.74, 7.14], [0.71, 8.88, 8.06], [2.18, 3.82, 8.65], [0.7, 11.49, 8.83], [0.71, 1.67, 9.87], [2.41, 6.65, 10.34], [2.16, 9.61, 10.49], [0.71, 4.17, 11.12], [0.73, 11.8, 11.66], [2.19, 1.72, 12.4], [0.71, 8.19, 12.44], [2.16, 5.76, 13.0], [2.18, 10.48, 13.68], [0.72, 3.47, 14.05], [0.74, 0.46, 14.67], [2.18, 7.86, 14.89], [2.18, 5.2, 15.8], [0.73, 10.02, 16.1], [2.19, 2.44, 16.34], [2.2, 12.15, 17.22], [0.72, 7.2, 17.29], [0.72, 4.49, 18.18], [2.18, 9.31, 18.5], [0.74, 1.8, 18.74], [0.73, 11.44, 19.68], [2.17, 6.51, 19.75], [2.18, 3.85, 20.58], [0.72, 8.64, 20.9], [2.19, 1.08, 21.12], [2.18, 10.82, 22.1], [0.7, 5.84, 22.32], [5.09, 12.06, 2.28], [3.66, 4.63, 2.48], [3.66, 7.28, 3.49], [5.1, 2.44, 3.74], [3.64, 10.07, 3.99], [3.63, 0.34, 4.91], [5.11, 5.23, 4.91], [5.1, 7.93, 5.88], [3.64, 3.14, 6.19], [5.08, 10.66, 6.4], [5.08, 1.02, 7.4], [3.64, 5.88, 7.42], [3.64, 8.55, 8.27], [5.09, 3.8, 8.65], [3.61, 11.35, 8.78], [3.62, 1.6, 9.84], [5.08, 6.54, 10.02], [5.09, 9.59, 10.5], [3.61, 4.11, 11.12], [3.65, 11.79, 11.65], [5.1, 1.76, 12.36], [3.64, 8.19, 12.44], [5.08, 5.78, 12.92], [5.1, 10.45, 13.67], [3.64, 3.48, 14.04], [3.68, 0.45, 14.66], [5.1, 7.85, 14.88], [5.09, 5.21, 15.77], [3.65, 10.01, 16.1], [5.1, 2.44, 16.34], [5.11, 12.15, 17.22], [3.64, 7.2, 17.28], [3.64, 4.49, 18.18], [5.1, 9.31, 18.5], [3.65, 1.79, 18.75], [3.65, 11.44, 19.68], [5.08, 6.51, 19.75], [5.1, 3.86, 20.59], [3.64, 8.64, 20.9], [5.11, 1.08, 21.12], [5.1, 10.82, 22.1], [3.62, 5.84, 22.33], [8.0, 12.05, 2.29], [6.56, 4.63, 2.48], [6.56, 7.27, 3.49], [8.01, 2.44, 3.71], [6.54, 10.07, 4.0], [6.55, 0.34, 4.91], [7.99, 5.2, 4.85], [8.0, 7.93, 5.85], [6.54, 3.14, 6.19], [7.99, 10.69, 6.39], [7.98, 1.05, 7.39], [6.55, 5.88, 7.41], [6.55, 8.55, 8.26], [8.0, 3.82, 8.65], [6.53, 11.35, 8.78], [6.54, 1.6, 9.84], [7.76, 6.6, 10.29], [8.01, 9.6, 10.49], [6.55, 4.11, 11.13], [6.55, 11.8, 11.65], [8.01, 1.73, 12.4], [6.55, 8.18, 12.42], [8.0, 5.76, 12.99], [8.02, 10.47, 13.68], [6.55, 3.48, 14.05], [6.57, 0.44, 14.66], [8.02, 7.86, 14.89], [8.01, 5.2, 15.8], [6.56, 10.01, 16.1], [8.02, 2.44, 16.33], [8.03, 12.15, 17.22], [6.55, 7.2, 17.28], [6.55, 4.49, 18.18], [8.02, 9.31, 18.49], [6.57, 1.79, 18.74], [6.56, 11.44, 19.67], [8.0, 6.51, 19.75], [8.01, 3.86, 20.58], [6.55, 8.64, 20.9], [8.02, 1.08, 21.12], [8.01, 10.82, 22.1], [6.54, 5.84, 22.33], [0.72, 6.89, 8.97]], "top_of_the_easiest_route_A": [[2.19, 4.42, 0.0], [0.73, 6.77, 0.64], [0.73, 2.06, 1.28], [2.19, 9.0, 1.76], [0.73, 2.81, 22.84], [2.19, 8.25, 23.32], [2.19, 0.58, 23.96], [0.73, 10.61, 24.6], [5.1, 4.42, 0.0], [3.65, 6.77, 0.64], [3.65, 2.06, 1.28], [5.1, 9.0, 1.76], [3.65, 2.81, 22.84], [5.1, 8.25, 23.32], [5.1, 0.58, 23.96], [3.65, 10.61, 24.6], [8.02, 4.42, 0.0], [6.56, 6.77, 0.64], [6.56, 2.06, 1.28], [8.02, 9.0, 1.76], [6.56, 2.81, 22.84], [8.02, 8.25, 23.32], [8.02, 0.58, 23.96], [6.56, 10.61, 24.6], [2.18, 12.05, 2.28], [0.73, 4.62, 2.49], [0.74, 7.26, 3.47], [2.18, 2.43, 3.72], [0.72, 10.07, 3.98], [0.71, 0.34, 4.91], [2.18, 5.21, 4.88], [2.19, 7.95, 5.82], [0.71, 3.11, 6.15], [2.16, 10.67, 6.39], [2.16, 1.02, 7.4], [0.69, 5.85, 7.3], [0.74, 8.54, 8.19], [2.16, 3.73, 8.6], [0.69, 11.35, 8.77], [0.7, 1.58, 9.88], [2.33, 6.41, 9.57], [2.21, 9.61, 10.4], [0.67, 4.13, 11.12], [0.72, 11.73, 11.64], [2.18, 1.72, 12.37], [0.68, 8.84, 12.64], [2.15, 5.83, 12.98], [2.24, 10.84, 13.9], [0.7, 3.56, 13.98], [0.74, 0.72, 14.76], [2.18, 7.98, 14.89], [2.19, 5.3, 15.72], [0.73, 10.09, 16.21], [2.2, 2.61, 16.39], [2.2, 12.27, 17.23], [0.72, 7.25, 17.26], [0.71, 4.56, 18.13], [2.18, 9.32, 18.55], [0.74, 1.88, 18.79], [0.73, 11.48, 19.66], [2.17, 6.52, 19.73], [2.18, 3.87, 20.58], [0.72, 8.62, 20.92], [2.19, 1.08, 21.13], [2.18, 10.82, 22.09], [0.7, 5.83, 22.32], [5.09, 12.05, 2.28], [3.65, 4.62, 2.49], [3.66, 7.26, 3.47], [5.1, 2.44, 3.72], [3.63, 10.07, 3.98], [3.63, 0.34, 4.91], [5.12, 5.22, 4.89], [5.11, 7.96, 5.81], [3.64, 3.1, 6.14], [5.08, 10.68, 6.39], [5.08, 1.04, 7.42], [3.68, 5.84, 7.27], [3.65, 8.58, 8.16], [5.08, 3.79, 8.63], [3.64, 11.38, 8.77], [3.62, 1.61, 9.88], [5.16, 6.57, 9.94], [5.09, 9.49, 10.41], [3.6, 4.21, 11.08], [3.67, 11.74, 11.63], [5.1, 1.72, 12.38], [3.67, 8.59, 12.6], [5.02, 6.03, 12.78], [5.13, 10.75, 13.86], [3.64, 3.6, 13.94], [3.68, 0.73, 14.75], [5.12, 7.98, 14.89], [5.1, 5.33, 15.65], [3.66, 10.09, 16.22], [5.11, 2.63, 16.37], [5.12, 12.29, 17.24], [3.64, 7.25, 17.26], [3.64, 4.57, 18.13], [5.1, 9.32, 18.56], [3.66, 1.88, 18.79], [3.65, 11.48, 19.66], [5.08, 6.51, 19.74], [5.1, 3.87, 20.57], [3.64, 8.63, 20.92], [5.11, 1.08, 21.14], [5.1, 10.82, 22.09], [3.62, 5.83, 22.33], [8.01, 12.05, 2.28], [6.57, 4.62, 2.49], [6.57, 7.27, 3.47], [8.01, 2.44, 3.73], [6.55, 10.08, 3.99], [6.54, 0.35, 4.92], [8.01, 5.22, 4.89], [8.03, 7.96, 5.82], [6.55, 3.13, 6.18], [8.0, 10.68, 6.38], [8.0, 1.03, 7.42], [6.56, 5.88, 7.37], [6.56, 8.56, 8.17], [8.01, 3.79, 8.65], [6.53, 11.37, 8.77], [6.54, 1.62, 9.89], [8.01, 6.53, 9.92], [7.99, 9.51, 10.38], [6.51, 4.23, 11.1], [6.56, 11.71, 11.61], [8.0, 1.7, 12.38], [6.57, 8.4, 12.5], [7.96, 5.95, 12.84], [7.99, 10.8, 13.89], [6.54, 3.59, 13.94], [6.57, 0.7, 14.77], [8.02, 7.97, 14.88], [8.0, 5.31, 15.67], [6.56, 10.09, 16.23], [8.02, 2.62, 16.39], [8.04, 12.28, 17.24], [6.56, 7.24, 17.27], [6.55, 4.56, 18.12], [8.02, 9.32, 18.55], [6.57, 1.87, 18.78], [6.56, 11.47, 19.66], [8.0, 6.52, 19.73], [8.02, 3.87, 20.57], [6.55, 8.62, 20.92], [8.02, 1.08, 21.13], [8.02, 10.82, 22.09], [6.53, 5.83, 22.33], [1.53, 7.17, 11.41]]}, "run_times": ["search for forms and paths on the learned potential PET-MAD, 24 runs (108 to 151 atoms): 2 to 1,899 s each on 8 vCPUs (AMD EPYC, Intel Xeon).", "search for forms and paths on the learned potential PET-MAD (151 atoms): 3,570 s on 16 vCPUs (Intel Xeon).", "force constants on the learned potential PET-MAD, from which DFT's optimiser starts, 25 runs (150 to 151 atoms): 35 to 75 s each on 8 vCPUs (AMD EPYC, Intel Xeon).", "r²SCAN relaxations of forms, paths and saddles in the DFT code, 20 runs (109 to 151 atoms): 1 to 7,547 s each on 16 vCPUs (AMD EPYC, AMD EPYC 9755, Intel Xeon, Intel Xeon 6975P-C).", "r²SCAN single point, with a search for lower electronic states, in the DFT code, 3 runs (108 to 150 atoms): 383 to 1,709 s each on 16 vCPUs (AMD EPYC 9755, Intel Xeon 6975P-C).", "PBEsol stresses of the perfect crystal, for its lattice, in the DFT code (1 atoms): 5 s on 16 vCPUs (AMD EPYC).", "PBEsol single point, with a search for lower electronic states, in the DFT code, 2 runs (108 to 150 atoms): 164 to 1,073 s each on 16 vCPUs (Intel Xeon 6975P-C).", "RPBE stresses of the perfect crystal, for its lattice, in the DFT code (1 atoms): 8 s on 16 vCPUs (AMD EPYC).", "RPBE single point, with a search for lower electronic states, in the DFT code, 2 runs (108 to 150 atoms): 432 to 1,106 s each on 16 vCPUs (AMD EPYC 9755, Intel Xeon Platinum 8124M).", "r²SCAN relaxations of forms, paths and saddles in the DFT code, 23 runs (151 atoms): 9 to 53 s each on one H100.", "r²SCAN single point, with a search for lower electronic states, in the DFT code, 17 runs (108 to 151 atoms): 44 to 83 s each on one H100.", "PBEsol single point, with a search for lower electronic states, in the DFT code, 8 runs (108 to 151 atoms): 25 to 33 s each on one H100.", "RPBE single point, with a search for lower electronic states, in the DFT code, 8 runs (108 to 151 atoms): 16 to 33 s each on one H100.", "r²SCAN relaxations of forms, paths and saddles in the DFT code (108 atoms): 363 s on 8 vCPUs (Intel Xeon)."]}